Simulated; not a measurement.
{"series": "Diffusion of Ni along the Σ11 (113)[1-10] symmetric tilt boundary of metals", "what_changes": "the host", "about": "These values are gathered from the members' own records, and the series may have further members that aren't given here. A pair of members is compared in the methods that have both. The methods disagree on it if two put it in opposite orders, each by more than any stated margin, and it's otherwise too close to tell if one is within that margin. Signs are counted likewise. A percentage is null where the mean size is within the margin. Agreement between methods doesn't show that they're right.", "quantities": [{"quantity": "activation energy in the easiest direction, in eV", "methods_and_checks": [{"for": ["Al (fcc)", "Cu (fcc)", "Mo (bcc)", "Rh (fcc)"], "about": "r²SCAN forms and saddles in the DFT code, from a learned potential's search, with the other methods as single points on those structures, scaled to their own lattices. They're at 0 K, with one defect in a small periodic cell. Each activation energy counts from the lowest state in its own cell, so a boundary that binds the mover can have a higher one than the crystal and still carry more. H, B, C, N and O were made to travel only as interstitials. This sort missed its lab check, of activation energies in metals. Differences between guests in one metal were off by 0.41 eV, or 148% of their measured size. Differences between metals' self-diffusion were off by 0.50 eV, or 54% of their measured size. Most guests' measurements are of the triple product, which includes segregation, and were compared with the route's top over the guest in the perfect crystal. The median of three of our higher-energy boundaries stood for a polycrystal. Each was taken in its easiest direction, though a real polycrystal needs the harder ones too."}, {"for": ["Co (fcc)"], "about": "Each activation energy counts from the lowest state in its own cell, so a boundary that binds the mover can have a higher one than the crystal and still carry more. H, B, C, N and O were made to travel only as interstitials. This sort missed its lab check, of activation energies in metals. Differences between guests in one metal were off by 0.41 eV, or 148% of their measured size. Differences between metals' self-diffusion were off by 0.50 eV, or 54% of their measured size. Most guests' measurements are of the triple product, which includes segregation, and were compared with the route's top over the guest in the perfect crystal. The median of three of our higher-energy boundaries stood for a polycrystal. Each was taken in its easiest direction, though a real polycrystal needs the harder ones too."}], "members": [{"member": "Al (fcc)", "r²SCAN": 1.41, "PBEsol": 1.36, "RPBE": 1.18}, {"member": "Co (fcc)"}, {"member": "Cu (fcc)", "r²SCAN": 1.52, "PBEsol": 1.61, "RPBE": 1.32}, {"member": "Mo (bcc)", "r²SCAN": 1.43, "PBEsol": 1.4, "RPBE": 1.33}, {"member": "Rh (fcc)", "r²SCAN": 2.46, "PBEsol": 2.76, "RPBE": 2.29}]}, {"quantity": "segregation energy of the lowest state, in eV (negative where it's bound)", "methods_and_checks": [{"for": ["Al (fcc)", "Cu (fcc)", "Mo (bcc)", "Rh (fcc)"], "about": "r²SCAN forms and saddles in the DFT code, from a learned potential's search, with the other methods as single points on those structures, scaled to their own lattices. They're at 0 K, with one defect in a small periodic cell. Each activation energy counts from the lowest state in its own cell, so a boundary that binds the mover can have a higher one than the crystal and still carry more. H, B, C, N and O were made to travel only as interstitials. This sort missed its lab check, of activation energies in metals. Differences between guests in one metal were off by 0.41 eV, or 148% of their measured size. Differences between metals' self-diffusion were off by 0.50 eV, or 54% of their measured size. Most guests' measurements are of the triple product, which includes segregation, and were compared with the route's top over the guest in the perfect crystal. The median of three of our higher-energy boundaries stood for a polycrystal. Each was taken in its easiest direction, though a real polycrystal needs the harder ones too."}, {"for": ["Co (fcc)"], "about": "Each activation energy counts from the lowest state in its own cell, so a boundary that binds the mover can have a higher one than the crystal and still carry more. H, B, C, N and O were made to travel only as interstitials. This sort missed its lab check, of activation energies in metals. Differences between guests in one metal were off by 0.41 eV, or 148% of their measured size. Differences between metals' self-diffusion were off by 0.50 eV, or 54% of their measured size. Most guests' measurements are of the triple product, which includes segregation, and were compared with the route's top over the guest in the perfect crystal. The median of three of our higher-energy boundaries stood for a polycrystal. Each was taken in its easiest direction, though a real polycrystal needs the harder ones too."}], "members": [{"member": "Al (fcc)", "r²SCAN": -0.32, "PBEsol": -0.41, "RPBE": -0.29}, {"member": "Co (fcc)"}, {"member": "Cu (fcc)", "r²SCAN": 0.02, "PBEsol": 0.02, "RPBE": 0.02}, {"member": "Mo (bcc)", "r²SCAN": -1.53, "PBEsol": -1.39, "RPBE": -1.29}, {"member": "Rh (fcc)", "r²SCAN": -0.08, "PBEsol": -0.1, "RPBE": -0.08}]}, {"quantity": "activation energy in the easiest direction less the perfect crystal's, in eV", "methods_and_checks": [{"for": ["Al (fcc)", "Cu (fcc)", "Mo (bcc)", "Rh (fcc)"], "about": "r²SCAN forms and saddles in the DFT code, from a learned potential's search, with the other methods as single points on those structures, scaled to their own lattices. They're at 0 K, with one defect in a small periodic cell. Each activation energy counts from the lowest state in its own cell, so a boundary that binds the mover can have a higher one than the crystal and still carry more. H, B, C, N and O were made to travel only as interstitials. This sort missed its lab check, of activation energies in metals. Differences between guests in one metal were off by 0.41 eV, or 148% of their measured size. Differences between metals' self-diffusion were off by 0.50 eV, or 54% of their measured size. Most guests' measurements are of the triple product, which includes segregation, and were compared with the route's top over the guest in the perfect crystal. The median of three of our higher-energy boundaries stood for a polycrystal. Each was taken in its easiest direction, though a real polycrystal needs the harder ones too."}, {"for": ["Co (fcc)"], "about": "Each activation energy counts from the lowest state in its own cell, so a boundary that binds the mover can have a higher one than the crystal and still carry more. H, B, C, N and O were made to travel only as interstitials. This sort missed its lab check, of activation energies in metals. Differences between guests in one metal were off by 0.41 eV, or 148% of their measured size. Differences between metals' self-diffusion were off by 0.50 eV, or 54% of their measured size. Most guests' measurements are of the triple product, which includes segregation, and were compared with the route's top over the guest in the perfect crystal. The median of three of our higher-energy boundaries stood for a polycrystal. Each was taken in its easiest direction, though a real polycrystal needs the harder ones too."}], "members": [{"member": "Al (fcc)", "r²SCAN": -0.34, "PBEsol": -0.27, "RPBE": -0.26}, {"member": "Co (fcc)"}, {"member": "Cu (fcc)", "r²SCAN": -0.76, "PBEsol": -0.77, "RPBE": -0.66}, {"member": "Mo (bcc)", "r²SCAN": -2.62, "PBEsol": -2.47, "RPBE": -2.3}, {"member": "Rh (fcc)", "r²SCAN": -0.97, "PBEsol": -1.01, "RPBE": -0.9}]}, {"quantity": "activation energy of that mover's dilute flux in the easiest direction less the perfect crystal's, in eV (with the segregation energy counted)", "methods_and_checks": [{"for": ["Al (fcc)", "Cu (fcc)", "Mo (bcc)", "Rh (fcc)"], "about": "r²SCAN forms and saddles in the DFT code, from a learned potential's search, with the other methods as single points on those structures, scaled to their own lattices. They're at 0 K, with one defect in a small periodic cell. Each activation energy counts from the lowest state in its own cell, so a boundary that binds the mover can have a higher one than the crystal and still carry more. H, B, C, N and O were made to travel only as interstitials. This sort missed its lab check, of activation energies in metals. Differences between guests in one metal were off by 0.41 eV, or 148% of their measured size. Differences between metals' self-diffusion were off by 0.50 eV, or 54% of their measured size. Most guests' measurements are of the triple product, which includes segregation, and were compared with the route's top over the guest in the perfect crystal. The median of three of our higher-energy boundaries stood for a polycrystal. Each was taken in its easiest direction, though a real polycrystal needs the harder ones too."}, {"for": ["Co (fcc)"], "about": "Each activation energy counts from the lowest state in its own cell, so a boundary that binds the mover can have a higher one than the crystal and still carry more. H, B, C, N and O were made to travel only as interstitials. This sort missed its lab check, of activation energies in metals. Differences between guests in one metal were off by 0.41 eV, or 148% of their measured size. Differences between metals' self-diffusion were off by 0.50 eV, or 54% of their measured size. Most guests' measurements are of the triple product, which includes segregation, and were compared with the route's top over the guest in the perfect crystal. The median of three of our higher-energy boundaries stood for a polycrystal. Each was taken in its easiest direction, though a real polycrystal needs the harder ones too."}], "members": [{"member": "Al (fcc)", "r²SCAN": -0.66, "PBEsol": -0.68, "RPBE": -0.55}, {"member": "Co (fcc)"}, {"member": "Cu (fcc)", "r²SCAN": -0.74, "PBEsol": -0.75, "RPBE": -0.64}, {"member": "Mo (bcc)", "r²SCAN": -4.15, "PBEsol": -3.86, "RPBE": -3.59}, {"member": "Rh (fcc)", "r²SCAN": -1.06, "PBEsol": -1.11, "RPBE": -0.98}]}]}